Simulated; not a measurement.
{"material": "F-43m CdS(110) on Pnma ScAlO₃(100)", "family": "junctions of semiconductors and insulators", "design": {"substrate": "ScAlO3", "film": "CdS F-43m", "fit": 1}, "method": "One abrupt interface between two stoichiometric slabs in vacuum, at 0 K, with the film strained to the substrate. Indices are on the axes of each space group's standard setting. Each crystal was relaxed beforehand in r²SCAN+rVV10 in VASP. The learned potential PET-MAD ranked its faces and endings, and with D3 chose the arrangement, and but for magnetic metals and some other magnets set the film's thinning and inner displacements and each slab's far face, which DFT holds as they are. r²SCAN+rVV10 in our DFT code (PAW, 480 eV, dipole correction) relaxed up to 6 Å on each side of the interface, and the same atoms of each slab alone, for up to three pairs of endings. The values are those of the pair with the highest work of separation less the cost of its two cuts, which is the potential's less what the bare slabs gain in DFT. Band edges are those of the unstrained bulk crystals in HSE06, plus any spin–orbit shift from r²SCAN in VASP, lined up by the atoms' potentials in each slab's middle, and followed to the interface along any field there.", "check_against_measurements": {"summary": "The valence offsets were compared with published measurements on 103 pairs, whatever face was measured, and the conduction offsets on 40, many of them derived from measured gaps. They were 0.91 and 0.93 eV off (root mean square). Half of the valence offsets were within 0.38 eV, but 19 missed by over 1 eV, and the worst by 3.9 eV. Sorted afterwards, those with a face that is said to be made neutral by a partly filled plane, or with a warning of a field, did no better than predicting no change, and those with a gap of over 6 eV were about 1.2 eV off. The work and the dipole are unchecked. About a fifth of the library was added after this comparison: most of its magnets, ordered alloys and semimetals, every crystal of over 24 atoms, and those with Pr, Nd or a noble gas.", "properties": {"valence offset": {"bar": "missed, with a mean error in a change of 0.92 eV, against a bar of 0.35 and 1.76 for predicting no change", "least_change_taken_as_resolved": "0.95 eV"}, "conduction offset": {"bar": "missed, with a mean error in a change of 0.70 eV, against a bar of 0.35 and 1.42 for predicting no change", "least_change_taken_as_resolved": "0.95 eV"}}}, "known_limit": "Our DFT code often warns that a k-mesh, which is shifted off Γ, lacks the crystal's symmetry. For 107 bulk crystals with that warning, the HSE06 gaps were within 0.1 eV of VASP's. Its effect on the slabs is untested.", "warnings": ["Nothing tests how far the two crystals would react in time, or whether this interface could be grown. Other faces, endings or oxygen contents can give very different values."], "substrate": {"formula": "ScAlO3", "space_group": "Pnma", "lattice_lengths_A": [5.224, 7.183, 4.926], "face": "(100)", "cells_in_the_ending": 1, "outer_planes_before_relaxing": "O₂, ScO at 0.7 Å, Al₂O at 1.1 Å, Sc at 1.4 Å", "on_the_relaxed_bare_face": "each element's outermost atom lies at a depth of 0.0 Å for O, 0.6 Å for Sc and 0.9 Å for Al", "hse06_gap_eV": 6.54, "r2scan_rvv10_gap_without_spin_orbit_coupling_eV": 5.15, "spin_orbit_coupling_included": false, "bare_ionisation_energy_eV": 7.93, "bare_electron_affinity_eV": 1.39}, "film": {"formula": "CdS", "space_group": "F-43m", "lattice_lengths_A": [5.862, 5.862, 5.862], "face": "(110)", "cells_in_the_ending": 1, "outer_planes_before_relaxing": "CdS, CdS at 2.1 Å", "on_the_relaxed_bare_face": "each element's outermost atom lies at a depth of 0.0 Å for S and 0.7 Å for Cd", "note": "The lattice lengths are the unstrained crystal's, and the bare levels the strained film's.", "hse06_gap_eV": 2.11, "r2scan_rvv10_gap_without_spin_orbit_coupling_eV": 1.5, "spin_orbit_coupling_included": true, "bare_ionisation_energy_eV": 6.68, "bare_electron_affinity_eV": 4.57}, "fit": "3 cells of CdS(110) on 2 of ScAlO₃(100), with [1-1-2] along [010], in 70.8 Å² and 206 atoms; the film is strained by +0.1% and −3.0% in the plane and +1.6% along its normal", "values": {"valence_offset_eV": 2.0, "conduction_offset_eV": -2.43, "work_of_separation_J_per_m2": 0.69, "shortest_distance_across_A": 2.18, "interface_dipole_eV": 0.75, "alignment": "straddling (type I), with the lower conduction edge in CdS and the higher valence edge in CdS"}, "standard_errors": {}, "definitions": {"valence_offset_eV": "The film's valence edge less the substrate's.", "conduction_offset_eV": "The film's conduction edge less the substrate's.", "work_of_separation_J_per_m2": "The energy to part the interface into two relaxed slabs, with the film still strained.", "shortest_distance_across_A": "The shortest distance between an atom of the substrate and one of the film.", "interface_dipole_eV": "How far joining raises the film's levels against the substrate's, from where a common vacuum level puts them."}, "search": ["the learned potential PET-MAD, with D3's dispersion, relaxed 32 placings, and has a work of separation of 0.73 J/m² for this one", "ScAlO₃ ends, before relaxing and in one cell of its face, in O₂, ScO at 0.7 Å, Al₂O at 1.1 Å, Sc at 1.4 Å", "CdS ends, before relaxing and in one cell of its face, in CdS, CdS at 2.1 Å"], "other_endings": [], "bonding": "shortest distance across 2.18 Å (Cd–O, the film's atom first); contacts within 1.17 times their covalent radii and 0.7 Å of both atoms' shortest: Cd–O 4.2 per nm² at 2.18–2.43 Å, S–Sc 2.8 per nm² at 2.61–2.72 Å", "structure": {"cell_A": [[0.0, 7.183, 0.0], [-9.851, 0.0, 0.0], [0.0, 0.0, 53.76]], "symbols": "O O Sc O Al Al O Sc O O O O Sc O Al Al O Sc O O O O Sc O Al Al O Sc O O O O Sc O Al Al O Sc O O O O Sc O Al Al O Sc O O O O Sc O Al Al O Sc O O O O Sc O Al Al O Sc O O O O Sc O Al Al O Sc O O O O Sc O Al Al O Sc O O O O Sc O Al Al O Sc O O O O Sc O Al Al O Sc O O O O Sc O Al Al O Sc O O O O Sc O Al Al O Sc O O O O Sc O Al Al O Sc O O Cd S Cd S Cd S Cd S Cd S Cd S Cd S Cd S Cd S Cd S Cd S Cd S Cd S Cd S Cd S Cd S Cd S Cd S Cd S Cd S Cd S Cd S Cd S Cd S Cd S Cd S Cd S Cd S Cd S Cd S Cd S Cd S Cd S", "substrate_atoms": 140, "positions_from_the_learned_potential_A": [[-1.66, 3.43, 6.68], [-1.66, 0.16, 6.68], [-2.31, 5.39, 7.28], [-4.39, 1.8, 7.21], [-5.03, 0.12, 7.63], [-5.03, 3.47, 7.63], [-0.35, 5.39, 7.61], [-2.44, 1.8, 7.68], [-3.45, 4.02, 8.52], [-3.45, 6.75, 8.52], [-0.92, 3.17, 9.2], [-0.92, 0.42, 9.2], [-4.77, 5.39, 9.77], [-3.07, 1.8, 9.87], [-2.48, 0.03, 10.12], [-2.48, 3.56, 10.12], [-1.88, 5.39, 10.3], [-0.1, 1.8, 10.53], [-3.97, 4.04, 11.17], [-3.97, 6.74, 11.17], [-1.52, 3.16, 11.73], [-1.52, 0.43, 11.73], [-2.57, 5.39, 12.38], [-4.34, 1.8, 12.52], [-4.93, 0.0, 12.75], [-4.93, 3.59, 12.75], [-0.59, 5.39, 12.97], [-2.36, 1.8, 13.11], [-3.4, 4.03, 13.77], [-3.4, 6.75, 13.77], [-0.94, 3.16, 14.34], [-0.94, 0.43, 14.34], [-4.82, 5.39, 15.0], [-3.05, 1.8, 15.14], [-2.46, 0.0, 15.36], [-2.46, 3.59, 15.36], [-1.88, 5.39, 15.59], [-0.1, 1.8, 15.73], [-3.98, 4.03, 16.38], [-3.98, 6.75, 16.38], [-1.52, 3.16, 16.95], [-1.52, 0.43, 16.95], [-2.57, 5.39, 17.61], [-4.34, 1.8, 17.75], [-4.93, 0.0, 17.97], [-4.93, 3.59, 17.97], [-0.59, 5.39, 18.2], [-2.36, 1.8, 18.34], [-3.4, 4.03, 18.99], [-3.4, 6.75, 18.99], [-0.94, 3.15, 19.58], [-0.95, 0.43, 19.58], [-4.82, 5.41, 20.18], [-3.03, 1.78, 20.4], [-2.46, 7.17, 20.61], [-2.46, 3.61, 20.59], [-1.87, 5.38, 20.85], [-0.14, 1.76, 20.96], [-4.07, 3.98, 21.45], [-3.99, 6.73, 21.58], [-1.49, 3.14, 22.21], [-1.51, 0.42, 22.26], [-2.48, 5.47, 22.98], [-4.5, 1.85, 23.04], [-4.87, 7.13, 23.13], [-4.86, 3.77, 23.06], [-0.54, 5.36, 23.42], [-2.58, 1.96, 23.57], [-3.34, 3.95, 23.95], [-3.33, 7.02, 24.12], [-6.59, 3.43, 6.68], [-6.59, 0.16, 6.68], [-7.24, 5.39, 7.28], [-9.31, 1.8, 7.21], [-0.1, 0.12, 7.63], [-0.1, 3.47, 7.63], [-5.28, 5.39, 7.61], [-7.37, 1.8, 7.68], [-8.37, 4.02, 8.52], [-8.37, 6.75, 8.52], [-5.85, 3.17, 9.2], [-5.85, 0.42, 9.2], [-9.7, 5.39, 9.77], [-8.0, 1.8, 9.87], [-7.4, 0.03, 10.12], [-7.4, 3.56, 10.12], [-6.81, 5.39, 10.3], [-5.03, 1.8, 10.53], [-8.89, 4.04, 11.17], [-8.89, 6.74, 11.17], [-6.45, 3.16, 11.73], [-6.45, 0.43, 11.73], [-7.49, 5.39, 12.38], [-9.27, 1.8, 12.52], [0.0, 0.0, 12.75], [0.0, 3.59, 12.75], [-5.51, 5.39, 12.97], [-7.28, 1.8, 13.11], [-8.33, 4.03, 13.77], [-8.33, 6.75, 13.77], [-5.87, 3.16, 14.34], [-5.87, 0.43, 14.34], [-9.75, 5.39, 15.0], [-7.97, 1.8, 15.14], [-7.39, 0.0, 15.36], [-7.39, 3.59, 15.36], [-6.8, 5.39, 15.59], [-5.03, 1.8, 15.73], [-8.91, 4.03, 16.38], [-8.91, 6.75, 16.38], [-6.45, 3.16, 16.95], [-6.45, 0.43, 16.95], [-7.49, 5.39, 17.61], [-9.27, 1.8, 17.75], [0.0, 0.0, 17.97], [0.0, 3.59, 17.97], [-5.51, 5.39, 18.2], [-7.28, 1.8, 18.34], [-8.33, 4.03, 18.99], [-8.33, 6.75, 18.99], [-5.89, 3.14, 19.56], [-5.87, 0.44, 19.57], [-9.76, 5.39, 20.19], [-7.98, 1.8, 20.4], [-7.37, 7.18, 20.59], [-7.39, 3.6, 20.58], [-6.78, 5.39, 20.84], [-5.04, 1.82, 20.95], [-8.9, 4.03, 21.56], [-8.93, 6.77, 21.51], [-6.48, 3.21, 22.29], [-6.4, 0.49, 22.19], [-7.46, 5.32, 22.9], [-9.43, 1.76, 23.1], [-9.75, 7.06, 23.09], [-9.77, 3.66, 23.08], [-5.56, 5.43, 23.52], [-7.44, 1.75, 23.57], [-8.31, 3.71, 24.2], [-8.16, 6.91, 23.98], [-0.25, 3.63, 46.41], [-9.16, 5.79, 47.08], [-0.04, 6.86, 44.93], [-2.55, 6.87, 44.75], [-0.04, 3.3, 42.66], [-9.13, 5.7, 42.76], [-0.02, 6.84, 40.62], [-2.54, 6.86, 40.62], [-0.02, 3.25, 38.51], [-9.11, 5.66, 38.51], [-0.02, 6.84, 36.41], [-2.54, 6.86, 36.41], [-0.02, 3.25, 34.3], [-9.11, 5.66, 34.3], [-0.02, 6.84, 32.2], [-2.54, 6.86, 32.2], [-0.11, 3.34, 30.17], [-8.98, 5.65, 30.21], [-0.31, 7.0, 28.44], [-2.8, 6.49, 28.33], [-9.51, 3.47, 26.23], [-9.77, 5.9, 26.31], [-6.81, 6.03, 46.41], [-5.88, 1.0, 47.08], [-6.6, 2.07, 44.93], [-9.12, 2.08, 44.75], [-6.61, 5.69, 42.66], [-5.85, 0.92, 42.76], [-6.59, 2.05, 40.62], [-9.11, 2.07, 40.62], [-6.59, 5.65, 38.51], [-5.83, 0.87, 38.51], [-6.59, 2.05, 36.41], [-9.11, 2.07, 36.41], [-6.59, 5.65, 34.3], [-5.83, 0.87, 34.3], [-6.59, 2.05, 32.2], [-9.11, 2.07, 32.2], [-6.44, 5.57, 29.95], [-5.9, 0.88, 30.07], [-6.53, 2.22, 28.02], [-9.02, 2.07, 28.22], [-7.35, 6.2, 26.12], [-5.98, 1.12, 25.76], [-3.53, 1.24, 46.41], [-2.6, 3.4, 47.08], [-3.32, 4.46, 44.93], [-5.84, 4.48, 44.75], [-3.33, 0.9, 42.66], [-2.57, 3.31, 42.76], [-3.3, 4.45, 40.62], [-5.83, 4.47, 40.62], [-3.3, 0.86, 38.51], [-2.54, 3.27, 38.51], [-3.3, 4.45, 36.41], [-5.83, 4.47, 36.41], [-3.3, 0.86, 34.3], [-2.54, 3.27, 34.3], [-3.3, 4.45, 32.2], [-5.83, 4.47, 32.2], [-3.41, 0.9, 30.2], [-2.63, 3.26, 30.02], [-3.25, 4.05, 27.57], [-5.83, 4.62, 27.66], [-3.55, 0.29, 26.24], [-2.02, 2.39, 26.07]], "relaxed_positions_A": [[-1.66, 3.43, 6.68], [-1.66, 0.16, 6.68], [-2.31, 5.39, 7.28], [-4.39, 1.8, 7.21], [-5.03, 0.12, 7.63], [-5.03, 3.47, 7.63], [-0.35, 5.39, 7.61], [-2.44, 1.8, 7.68], [-3.45, 4.02, 8.52], [-3.45, 6.75, 8.52], [-0.92, 3.17, 9.2], [-0.92, 0.42, 9.2], [-4.77, 5.39, 9.77], [-3.07, 1.8, 9.87], [-2.48, 0.03, 10.12], [-2.48, 3.56, 10.12], [-1.88, 5.39, 10.3], [-0.1, 1.8, 10.53], [-3.97, 4.04, 11.17], [-3.97, 6.74, 11.17], [-1.52, 3.16, 11.73], [-1.52, 0.43, 11.73], [-2.57, 5.39, 12.38], [-4.34, 1.8, 12.52], [-4.93, 0.0, 12.75], [-4.93, 3.59, 12.75], [-0.59, 5.39, 12.97], [-2.36, 1.8, 13.11], [-3.4, 4.03, 13.77], [-3.4, 6.75, 13.77], [-0.94, 3.16, 14.34], [-0.94, 0.43, 14.34], [-4.82, 5.39, 15.0], [-3.05, 1.8, 15.14], [-2.46, 0.0, 15.36], [-2.46, 3.59, 15.36], [-1.88, 5.39, 15.59], [-0.1, 1.8, 15.73], [-3.98, 4.03, 16.38], [-3.98, 6.75, 16.38], [-1.52, 3.16, 16.95], [-1.52, 0.43, 16.95], [-2.57, 5.39, 17.61], [-4.34, 1.8, 17.75], [-4.93, 0.0, 17.97], [-4.93, 3.59, 17.97], [-0.59, 5.39, 18.2], [-2.36, 1.8, 18.34], [-3.4, 4.03, 18.99], [-3.4, 6.75, 18.99], [-0.94, 3.15, 19.58], [-0.95, 0.43, 19.57], [-4.82, 5.41, 20.18], [-3.03, 1.79, 20.4], [-2.46, 7.17, 20.62], [-2.46, 3.61, 20.6], [-1.87, 5.38, 20.85], [-0.14, 1.76, 20.97], [-4.06, 3.98, 21.46], [-3.99, 6.74, 21.59], [-1.48, 3.14, 22.2], [-1.51, 0.42, 22.26], [-2.48, 5.48, 22.99], [-4.5, 1.85, 23.04], [-4.87, 7.13, 23.13], [-4.86, 3.77, 23.06], [-0.53, 5.36, 23.41], [-2.58, 1.95, 23.58], [-3.33, 3.94, 23.96], [-3.33, 7.03, 24.13], [-6.59, 3.43, 6.68], [-6.59, 0.16, 6.68], [-7.24, 5.39, 7.28], [-9.31, 1.8, 7.21], [-0.1, 0.12, 7.63], [-0.1, 3.47, 7.63], [-5.28, 5.39, 7.61], [-7.37, 1.8, 7.68], [-8.37, 4.02, 8.52], [-8.37, 6.75, 8.52], [-5.85, 3.17, 9.2], [-5.85, 0.42, 9.2], [-9.7, 5.39, 9.77], [-8.0, 1.8, 9.87], [-7.4, 0.03, 10.12], [-7.4, 3.56, 10.12], [-6.81, 5.39, 10.3], [-5.03, 1.8, 10.53], [-8.89, 4.04, 11.17], [-8.89, 6.74, 11.17], [-6.45, 3.16, 11.73], [-6.45, 0.43, 11.73], [-7.49, 5.39, 12.38], [-9.27, 1.8, 12.52], [0.0, 0.0, 12.75], [0.0, 3.59, 12.75], [-5.51, 5.39, 12.97], [-7.28, 1.8, 13.11], [-8.33, 4.03, 13.77], [-8.33, 6.75, 13.77], [-5.87, 3.16, 14.34], [-5.87, 0.43, 14.34], [-9.75, 5.39, 15.0], [-7.97, 1.8, 15.14], [-7.39, 0.0, 15.36], [-7.39, 3.59, 15.36], [-6.8, 5.39, 15.59], [-5.03, 1.8, 15.73], [-8.91, 4.03, 16.38], [-8.91, 6.75, 16.38], [-6.45, 3.16, 16.95], [-6.45, 0.43, 16.95], [-7.49, 5.39, 17.61], [-9.27, 1.8, 17.75], [0.0, 0.0, 17.97], [0.0, 3.59, 17.97], [-5.51, 5.39, 18.2], [-7.28, 1.8, 18.34], [-8.33, 4.03, 18.99], [-8.33, 6.75, 18.99], [-5.89, 3.14, 19.56], [-5.86, 0.44, 19.57], [-9.76, 5.39, 20.19], [-7.98, 1.8, 20.4], [-7.37, 7.18, 20.6], [-7.38, 3.6, 20.59], [-6.78, 5.39, 20.85], [-5.04, 1.83, 20.96], [-8.9, 4.02, 21.56], [-8.93, 6.77, 21.5], [-6.48, 3.22, 22.29], [-6.4, 0.5, 22.18], [-7.46, 5.3, 22.91], [-9.43, 1.76, 23.1], [-9.75, 7.05, 23.1], [-9.78, 3.66, 23.08], [-5.55, 5.43, 23.52], [-7.45, 1.75, 23.58], [-8.31, 3.71, 24.2], [-8.15, 6.91, 23.97], [-0.24, 3.62, 46.44], [-9.16, 5.77, 47.1], [-0.03, 6.84, 44.96], [-2.55, 6.85, 44.78], [-0.04, 3.28, 42.69], [-9.13, 5.69, 42.78], [-0.01, 6.83, 40.65], [-2.54, 6.84, 40.65], [-0.01, 3.24, 38.54], [-9.1, 5.65, 38.54], [-0.01, 6.83, 36.44], [-2.54, 6.84, 36.44], [-0.01, 3.24, 34.33], [-9.1, 5.65, 34.33], [-0.01, 6.83, 32.23], [-2.54, 6.84, 32.23], [-0.1, 3.33, 30.2], [-8.98, 5.64, 30.23], [-0.3, 7.0, 28.46], [-2.79, 6.47, 28.36], [-9.51, 3.49, 26.26], [-9.76, 5.92, 26.31], [-6.81, 6.01, 46.44], [-5.87, 0.98, 47.1], [-6.6, 2.05, 44.96], [-9.11, 2.07, 44.78], [-6.6, 5.67, 42.69], [-5.84, 0.9, 42.78], [-6.58, 2.04, 40.65], [-9.1, 2.05, 40.65], [-6.58, 5.63, 38.54], [-5.82, 0.86, 38.54], [-6.58, 2.04, 36.44], [-9.1, 2.05, 36.44], [-6.58, 5.63, 34.33], [-5.82, 0.86, 34.33], [-6.58, 2.04, 32.23], [-9.1, 2.05, 32.23], [-6.43, 5.55, 29.98], [-5.89, 0.87, 30.09], [-6.51, 2.21, 28.05], [-9.0, 2.07, 28.23], [-7.34, 6.21, 26.14], [-5.97, 1.11, 25.77], [-3.52, 1.22, 46.44], [-2.59, 3.38, 47.1], [-3.31, 4.45, 44.96], [-5.83, 4.46, 44.78], [-3.32, 0.89, 42.69], [-2.56, 3.29, 42.78], [-3.3, 4.43, 40.65], [-5.82, 4.45, 40.65], [-3.3, 0.84, 38.54], [-2.54, 3.25, 38.54], [-3.3, 4.43, 36.44], [-5.82, 4.45, 36.44], [-3.3, 0.84, 34.33], [-2.54, 3.25, 34.33], [-3.3, 4.43, 32.23], [-5.82, 4.45, 32.23], [-3.4, 0.89, 30.23], [-2.62, 3.25, 30.04], [-3.23, 4.03, 27.6], [-5.81, 4.61, 27.67], [-3.54, 0.27, 26.26], [-2.0, 2.37, 26.08]], "largest_force_eV_per_A": 0.059}, "run_times": ["structure search with the learned potential PET-MAD and D3 (206 atoms): 339 s on 16 vCPUs (AMD EPYC).", "r²SCAN+rVV10 potentials and edges of a bulk crystal in our DFT code, 2 runs (2 to 20 atoms): 5 to 13 s each on 16 vCPUs (AMD EPYC, Intel Xeon).", "HSE06 band edges of a bulk crystal in our DFT code, 2 runs (2 to 20 atoms): 7 to 11 s each on 16 vCPUs (AMD EPYC, Intel Xeon).", "r²SCAN+rVV10 relaxation of a slab in our DFT code, 3 runs (66 to 206 atoms): 33 to 396 s each on 16 vCPUs (AMD EPYC, Intel Xeon).", "r²SCAN+rVV10 single point of a slab in our DFT code, 3 runs (66 to 206 atoms): 33 to 500 s each on 16 vCPUs (AMD EPYC)."]}